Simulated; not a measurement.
{"material": "amorphous Sb₁₆Se₇₀.₆Te₁₃.₄", "family": "chalcogenide glasses", "design": {"Ge": 0, "As": 0, "Sb": 16, "Si": 0, "Ga": 0, "chalcogens": {"Se": 84, "Te": 16}}, "nominal_atomic_percent": {"Sb": 16, "Se": 70.56, "Te": 13.44}, "method": "One small cell of this glass. Two learned potentials were used, both NEPs fitted to r²SCAN-D3. The second is the first, fitted further with 1,739 structures of Sb with S, Se or Te. The second quenched this cell from the melt, at the density of its own larger glasses. The first's quench, which is also among the runs, only gave the glass's own record its density. r²SCAN-D3 in the DFT code relaxed the atoms without spin, with the volume held, and HSE06 was run on the result. A gap lies between a cell's highest filled and lowest empty levels at Γ. The gap without tail states leaves about four orbitals per hundred atoms out of each band. The formation energy is from the elements' crystals, with no correction. The quench is many orders of magnitude faster than any real melt's, and the glass has no hydrogen or pores, so a deposited film may be denser or lighter. This composition may crystallise or unmix when it is really melted. The potentials' structures are approximate, which can leave the gaps a little too narrow, and the second's haven't been compared with measurements. No glass with Sb and without Ge was compared with measurements.", "check_against_measurements": "None of these values has been checked against measurements.", "atoms_in_the_cell": {"Sb": 12, "Se": 56, "Te": 11}, "shows_crystalline_order": false, "formation_energy_ev_per_atom": -0.018, "r2scan_gap_ev": null, "r2scan_gap_without_tail_states_ev": 1.382, "hse06_gap_ev": null, "hse06_gap_without_tail_states_ev": 1.875, "relaxation": {"converged": true, "largest_force_left_ev_per_angstrom": 0.052}, "structure_from_the_learned_potential": {"cubic_cell_side_angstrom": 13.681, "positions_angstrom": {"Sb": [[10.852, 0.709, 7.037], [13.523, 0.157, 4.264], [1.947, 10.401, 3.801], [9.02, 6.228, 11.908], [1.046, 7.926, 6.955], [11.784, 8.497, 10.292], [10.404, 4.091, 1.167], [4.765, 8.589, 5.454], [11.991, 4.787, 9.843], [2.327, 11.492, 7.584], [12.795, 13.02, 0.577], [9.335, 2.164, 11.889]], "Se": [[12.966, 2.091, 2.576], [1.738, 12.751, 0.839], [8.477, 10.873, 3.449], [11.646, 2.895, 12.872], [4.247, 11.07, 4.871], [11.754, 4.433, 5.308], [13.192, 6.214, 2.404], [6.336, 6.335, 11.507], [10.483, 10.18, 0.133], [2.369, 7.792, 4.601], [7.065, 6.901, 7.58], [4.119, 10.227, 0.532], [8.101, 3.409, 0.196], [5.497, 12.984, 9.17], [10.555, 8.113, 1.225], [9.342, 4.581, 9.904], [12.737, 10.566, 13.226], [2.178, 13.524, 3.042], [3.786, 4.404, 4.524], [5.851, 4.372, 10.374], [3.039, 6.875, 10.864], [8.401, 11.681, 5.698], [10.598, 1.993, 2.726], [1.974, 12.245, 11.178], [12.105, 6.361, 11.948], [0.108, 5.374, 4.517], [8.101, 5.355, 4.011], [6.584, 1.129, 10.214], [5.884, 9.271, 13.032], [7.863, 7.692, 3.494], [11.824, 6.863, 8.246], [5.028, 3.42, 2.759], [1.665, 5.269, 9.801], [11.569, 0.778, 9.565], [9.555, 13.305, 12.76], [1.908, 5.474, 7.465], [9.19, 8.413, 10.5], [0.898, 2.029, 11.533], [8.559, 1.835, 7.56], [5.605, 7.913, 3.017], [0.417, 10.917, 5.883], [12.483, 2.802, 6.838], [2.528, 2.532, 5.164], [5.624, 12.987, 13.313], [2.23, 4.844, 0.465], [11.328, 10.659, 8.002], [0.509, 11.47, 9.504], [2.458, 0.732, 10.361], [5.701, 0.355, 5.395], [12.307, 12.009, 2.919], [2.657, 8.352, 0.79], [5.492, 1.405, 12.261], [8.529, 12.882, 2.254], [5.045, 9.612, 10.831], [3.088, 9.061, 8.167], [12.223, 8.316, 2.875]], "Te": [[5.577, 4.856, 7.884], [1.925, 2.31, 0.147], [9.031, 5.743, 6.34], [3.931, 1.355, 6.96], [6.123, 13.64, 2.078], [4.753, 4.862, 0.683], [6.947, 11.003, 9.885], [9.326, 9.66, 6.935], [10.299, 12.433, 10.423], [1.461, 8.368, 12.228], [7.563, 2.114, 5.243]]}}, "structure_relaxed_by_dft": {"cubic_cell_side_angstrom": 13.681, "positions_angstrom": {"Sb": [[10.941, 1.175, 7.237], [13.519, 0.273, 3.906], [1.911, 10.325, 3.679], [9.072, 6.594, 12.113], [0.661, 7.573, 6.746], [11.897, 8.979, 10.733], [10.285, 4.082, 1.523], [4.716, 8.47, 5.488], [12.118, 5.182, 10.271], [2.026, 11.35, 7.504], [12.599, 13.004, 0.293], [9.328, 2.219, 12.136]], "Se": [[13.056, 1.89, 1.884], [1.685, 12.594, 0.663], [8.095, 10.535, 3.285], [11.553, 3.355, 13.002], [4.153, 10.951, 4.828], [11.691, 4.433, 5.436], [13.432, 6.061, 2.581], [6.451, 6.446, 11.606], [10.358, 9.911, 0.868], [2.409, 7.715, 4.5], [7.072, 6.881, 7.703], [3.942, 10.152, 0.291], [8.05, 3.281, 0.511], [5.381, 13.249, 9.077], [10.637, 7.872, 1.909], [9.525, 4.98, 10.129], [12.377, 10.266, 13.386], [2.178, 13.167, 2.898], [4.107, 4.473, 4.348], [6.279, 4.338, 10.594], [3.284, 6.433, 10.691], [7.639, 10.499, 5.623], [10.706, 1.812, 2.701], [1.948, 12.226, 10.824], [12.208, 6.888, 12.281], [0.242, 4.897, 4.496], [8.195, 5.423, 4.269], [6.779, 1.124, 10.206], [5.906, 9.447, 12.912], [7.614, 7.322, 2.967], [12.146, 7.186, 8.553], [5.424, 3.52, 2.646], [1.81, 4.937, 9.658], [11.433, 1.02, 9.808], [9.749, 13.435, 12.982], [1.949, 5.358, 7.348], [9.292, 8.86, 10.823], [0.845, 1.901, 11.881], [8.573, 2.166, 7.563], [5.285, 7.414, 3.162], [0.253, 10.931, 5.645], [12.312, 3.5, 7.485], [2.764, 2.577, 4.825], [5.83, 12.882, 13.068], [2.306, 4.613, 0.591], [10.987, 11.723, 7.727], [0.187, 11.778, 9.305], [2.388, 0.838, 10.486], [5.969, 0.221, 5.303], [12.14, 12.139, 2.741], [2.372, 8.37, 0.216], [5.747, 1.46, 12.28], [8.248, 12.76, 2.586], [5.161, 9.685, 10.614], [2.46, 8.855, 8.142], [12.469, 8.089, 3.416]], "Te": [[5.754, 4.798, 8.081], [2.122, 2.053, 0.427], [9.246, 6.215, 6.464], [4.012, 1.268, 6.596], [5.846, 13.317, 1.873], [4.832, 4.831, 0.501], [6.682, 11.063, 9.181], [9.768, 9.696, 6.777], [10.243, 12.464, 10.41], [1.91, 8.493, 11.37], [7.7, 2.07, 5.185]]}}, "notes_on_the_results": {"why_null": "Values of r2scan_gap_ev and hse06_gap_ev that aren't known to be sound are left out."}, "run_times": ["the first learned potential's quench at 0.5 K/ps in LAMMPS, 4 melts to a run, 4 runs (400 to 401 atoms): 8,951 to 9,447 s each on 4 vCPUs (AMD EPYC).", "the second learned potential's quench at 0.5 K/ps in LAMMPS, 16 melts to a run: 5,784 s on 16 vCPUs (AMD EPYC).", "the second learned potential's quench of small cells in LAMMPS, 6 cells to a run: 96 s on 8 vCPUs (Intel Xeon).", "r²SCAN-D3 relaxation of the atoms in the DFT code, 6 cells to a run: 1,177 s on 16 vCPUs (Intel Xeon).", "HSE06 single point, 6 cells to a run: 237 s on 16 vCPUs (Intel Xeon).", "r²SCAN-D3 single point, 6 cells to a run: 38 s on 16 vCPUs (AMD EPYC)."]}